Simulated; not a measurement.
{"property": "how strain changes a point defect's energies", "host": "wurtzite GaN", "formula": "GaN", "defect": "S on a site of N", "symbol": "S_N", "method": "Plane-wave PAW DFT, in a supercell of 156 sites with one k-point away from Γ, Gaussian smearing of 0.01 eV and no symmetry, at 0 K and without vibrations, dispersion or spin–orbit coupling. Each charge starts from its own lowest site, structure and spin, which a search of many sites, rebonded shapes and random moves had found in r²SCAN and HSE06, without strain and with an older build. HSE06 relaxed the atoms to 0.005 eV/Å without strain, and to 0.01 at each strain of the series. DD-r²SCAN and r²SCAN each moved the atoms again, without strain. Each method has its own lattice and elastic constants, and its cutoff's middle is 510 eV in HSE06, 570 eV in DD-r²SCAN and 570 eV in r²SCAN. DD-r²SCAN is a dielectric-dependent global hybrid on r²SCAN, whose 18.4% of exact exchange is the inverse of r²SCAN's optical permittivity. G₀W₀ gives only the slope of the host's gap, on r²SCAN's orbitals and lattice and among 6×6×2 k-points, and warned that its gap or screening isn't converged. Each relaxed cell was searched for lower electronic states. A strained one starts from the unstrained structure and magnetic order, so another form may come lower under strain. Dipoles come from the stress less the perfect supercell's, averaged over the defect's own symmetry. Charged formation energies have Kumagai and Oba's correction, with r²SCAN's static permittivity and its slope in the strain. Their dipoles take the band edge's own slope, in place of the program's estimated offset.", "known_error": "Against measurements, and as a share of their mean size, HSE06 missed the volumes of 12 dopants in Si, Ge, GaAs and diamond by 20% on average, the pressure shifts of 16 levels in Si, Ge, GaAs and InP by 19%, and the traceless dipoles of 6 defects in Si and diamond by 26%, with every clear sign right. Most of those levels' shifts are largely the band's own. No other host was checked, and so no oxide or nitride.", "definitions": "Strain and stress are positive in tension. The conventional cell's a lies along x and its b in the plane of x and y, and tensors are listed as xx, yy, zz, yz, xz and xy. The elastic dipole is minus the formation energy's slope in the strain, with the atoms' chemical potentials fixed. The relaxation volume is that energy's slope in the pressure, where 1 Å³ is 6.24 meV/GPa. It's the crystal's change of volume at a fixed number of sites. An atom's listed neighbours are only its nearest, and may leave out bonds that are over about a tenth longer. A charged defect's values depend on where its electrons go, and have the Fermi level tied to the valence band's top unless they name the conduction band. Where a strain splits either edge, dipoles and slopes take its mean, while the series takes the highest valence state and the lowest conduction one. Under biaxial strain the crystal is a film on the named plane with a free face, and under uniaxial stress a bar along the named direction with free sides, both by linear elasticity. The values hold only for the printed form and its copies under the host's symmetry. Any form on an unlike site or along an unlike bond (basal instead of along c, or the reverse) wasn't strained, though it can lie close in energy and have slopes of the other sign.", "notes": [], "host_crystal": {"space_group": "P6_3mc", "a_b_c_Å": {"HSE06": [3.185, 3.185, 5.178], "DD-r²SCAN": [3.171, 3.171, 5.157], "r²SCAN": [3.184, 3.184, 5.184]}, "volume_per_atom_Å3": {"HSE06": 11.37, "DD-r²SCAN": 11.23, "r²SCAN": 11.38}, "bulk_modulus_GPa": {"HSE06": 199, "DD-r²SCAN": 209, "r²SCAN": 196}, "elastic_constants_in_HSE06_GPa": {"C11": 368, "C12": 134, "C13": 96, "C33": 402, "C44": 101, "C66": 117}, "band_gap_eV": {"HSE06": 3.22, "DD-r²SCAN": 3.81, "r²SCAN": 2.37}, "gap_under_pressure_meV_per_GPa": {"HSE06": 38.6, "DD-r²SCAN": 37.6, "r²SCAN": 35.7, "G₀W₀": 46.2}, "dipole_to_add_per_unit_charge_for_the_conduction_band_in_HSE06_eV": [5.9, 5.9, 11.2, 0.0, 0.0, 0.0]}, "states": [{"charge": 1, "net_spin_μB": 0, "structure_in_HSE06": {"point_group_within_0.1_Å": "3m", "in_words": "One S has 4 Ga at 2.25 to 2.27 Å, and lies on a site of N, which in the perfect crystal has 4 neighbours at a mean 1.95 Å. The host's other largest moves are Ga by 0.34 Å and Ga by 0.30 Å.", "nearest_atoms_Å": ["S 0.00 0.00 0.00", "Ga 1.84 1.06 0.76", "Ga 0.00 -2.12 0.76", "Ga -1.84 1.06 0.76", "Ga 0.00 0.00 -2.27"]}, "Bader_charges_and_volumes_in_HSE06": "S -1.06 e and 20.6 Å³; the perfect host's Ga +1.69 e and 9.1 Å³; the perfect host's N -1.69 e and 13.7 Å³", "elastic_dipole_eV": {"HSE06": [16.6, 16.6, 14.3, 0.0, 0.0, 0.0], "DD-r²SCAN": [17.2, 17.2, 14.9, 0.0, 0.0, 0.0], "r²SCAN": [16.7, 16.7, 14.3, 0.0, 0.0, 0.0]}, "relaxation_volume_Å3": {"HSE06": 12.7, "DD-r²SCAN": 12.6, "r²SCAN": 13.0}, "relaxation_volume_with_the_Fermi_level_at_the_conduction_band_Å3": {"HSE06": 18.9, "DD-r²SCAN": 18.7, "r²SCAN": 18.7}, "slopes_of_the_formation_energy": {"meV_per_%_of_biaxial_strain": {"(0 0 1)": {"HSE06": -263, "DD-r²SCAN": -273, "r²SCAN": -268}}, "meV_per_%_of_strain_under_uniaxial_stress": {"[1 0 0]": {"HSE06": -89, "DD-r²SCAN": -92, "r²SCAN": -90}}}}], "agreement_of_the_methods": "Each of the defect's volumes and slopes has 3 methods. Of the 4 that aren't close to zero, they agree on every sign, and their range is a median 3% of the largest size.", "series_in_HSE06": {"hydrostatic_pressure": {"volume_change_%": [-1.5, 0.0, 1.5], "pressure_GPa": [3.09, 0.0, -2.88], "band_gap_eV": [3.341, 3.225, 3.11], "charge_+1": {"change_in_formation_energy_meV": [240, 0, -233], "the_same_at_the_conduction_band_meV": [357, 0, -348], "mean_distance_from_S_to_its_4_nearest_Ga_Å": [2.248, 2.259, 2.269]}}, "biaxial_strain_on_(0 0 1)": {"strain_%": [-2.0, -1.0, 0.0, 1.0, 2.0], "stress_GPa": [-9.77, -4.71, 0.0, 4.37, 8.4], "volume_change_per_unit_strain": 1.52, "band_gap_eV": [3.321, 3.282, 3.225, 3.094, 2.944], "rise_of_the_valence_top_beyond_its_mean_slope_meV": [15, 4, 0, 62, 137], "charge_+1": {"change_in_formation_energy_meV": [548, 269, 0, -199, -380], "the_same_at_the_conduction_band_meV": [644, 326, 0, -330, -661], "mean_distance_from_S_to_its_4_nearest_Ga_Å": [2.236, 2.247, 2.259, 2.27, 2.282]}}, "uniaxial_stress_along_[1 0 0]": {"strain_%": [-1.0, 0.0, 1.0], "stress_GPa": [-3.15, 0.0, 3.02], "volume_change_per_unit_strain": 0.52, "band_gap_eV": [3.206, 3.225, 3.166], "rise_of_the_valence_top_beyond_its_mean_slope_meV": [39, 0, 36], "charge_+1": {"change_in_formation_energy_meV": [128, 0, -54], "the_same_at_the_conduction_band_meV": [109, 0, -113], "mean_distance_from_S_to_its_4_nearest_Ga_Å": [2.255, 2.259, 2.263]}}}, "run_times": ["HSE06 relaxation and search for lower states of the perfect supercell, in the DFT code (156 atoms): 30 s on one H200.", "HSE06 relaxation and search for lower states, in the DFT code (156 atoms): 30 s on one H100.", "HSE06 relaxations and searches for lower states under strain of the perfect supercell, in the DFT code, 3 runs (156 atoms): 46 to 88 s each on one H200.", "HSE06 relaxations and searches for lower states under strain, in the DFT code (156 atoms): 181 s on one H100.", "DD-r²SCAN relaxation and search for lower states of the perfect supercell, in the DFT code (156 atoms): 40 s on one H200.", "DD-r²SCAN relaxation and search for lower states, in the DFT code (156 atoms): 49 s on one H100.", "r²SCAN relaxation and search for lower states of the perfect supercell, in the DFT code (156 atoms): 181 s on 8 vCPUs (AMD EPYC).", "r²SCAN relaxation and search for lower states, in the DFT code (156 atoms): 477 s on 8 vCPUs (Intel Xeon)."]}